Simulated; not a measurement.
{"formula": "LaPt2Al9", "space_group": "I4_1/amd", "property": "plasma frequency and Fermi velocity", "method": {"name": "r²SCAN", "program": "The DFT code and BoltzTraP2 26.3.1", "known_error": "In our tests on 28 metals, its plasma frequencies missed the measured ones by 13% in the median and were mostly too high, most of all in the magnets Fe and FeSn, at 1.7 and 2.6 times the measured."}, "notes": ["BoltzTraP2 interpolated the bands from 847 irreducible k-points. The sums over the Fermi surface are at 300 K, without spin–orbit coupling. The plasma frequency is Drude's, unscreened. All electrons are taken to have one mean free path λ, which isn't calculated. Correlations that make electrons heavier are left out."], "structure": {"origin_choice": 2, "cell": {"a": 10.66, "c": 7.212}, "sites": [["La", "4a", 0, 0.75, 0.125], ["Pt", "8d", 0, 0, 0.5], ["Al", "4b", 0, 0.25, 0.375], ["Al", "32i", 0.1224, 0.0478, 0.1827]], "relaxed_in": "r²SCAN", "starting_structure": "a guess, made by putting other elements into a known structure and scaling its cell"}, "values": {"plasma_frequency_eV": 3.37, "rms_fermi_velocity_1e5_m_per_s": 5.28, "resistivity_times_mean_free_path_1e-16_ohm_m2": 25.2, "lowest_plasma_frequency_eV": 2.44, "highest_plasma_frequency_eV": 4.7, "resistivity_times_mean_free_path_along_best_axis_1e-16_ohm_m2": 14.3, "resistivity_times_mean_free_path_along_worst_axis_1e-16_ohm_m2": 40.9}, "ground_state": {"method": "r²SCAN", "program": "dft", "energy_above_hull_meV_per_atom": 75, "magnetic_order": "none"}, "notes_on_the_results": {"notes": ["The plasma frequency is 2.44 eV in the ab plane and 4.70 along c, with a root mean square of 3.37. On their own k-mesh, these sums have 0.27 states per eV and atom at the Fermi level.", "The resistivity times λ is 40.9 × 10⁻¹⁶ Ω m² in the ab plane and 14.3 along c, with a harmonic mean of 25.2."]}, "run_times": {"this_property": ["r²SCAN single point with band energies, 9 runs (24 atoms, 108 k-points): from 14 s (bands at 29 k-points) to 83 s (bands at 847 k-points) on 16 vCPUs (Intel Xeon), summing to 5.4 min.", "BoltzTraP2, band interpolation and Boltzmann transport, 5 runs (24 atoms): from 3 s (9 bands, 29 irreducible k-points) to 7 s (9 bands, 847 irreducible k-points) on 4 vCPUs (AMD EPYC), summing to 22 s.", "Together these used 88 vCPU-minutes."]}}